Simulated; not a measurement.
{"series": "Thermal ALD on HfSi(210) with SiH2Cl2", "what_changes": "the metal's precursor", "about": "These values are gathered from the members' own records, and the series may have further members that aren't given here. A pair of members is compared in the methods that have both. The methods disagree on it if two put it in opposite orders, each by more than any stated margin, and it's otherwise too close to tell if one is within that margin. Signs are counted likewise. A percentage is null where the mean size is within the margin. Agreement between methods doesn't show that they're right.", "quantities": [{"quantity": "the lowest temperature at which one dose of the precursor by itself leaves a C atom a nm² in broken ligands, in K", "methods_and_checks": ["Our own mean-field simulations of thermal ALD on one face of the film, every 25 °C from 50 to 650 °C, with rate constants from plane-wave DFT: rev-vdW-DF2's structures and vibrations, and each functional's single points. Doses are 10 Pa of the precursor for 2 s and 100 Pa of each co-reactant for 10 s. optB88-vdW is close kin to rev-vdW-DF2, and RPBE has no dispersion, which can give a molecule a false barrier to landing. The model has only the film's own surface and buries free carbon only where a quantity says so, so it can miss the decomposition that ends a real window. It assumes that by-products never return, so that an uphill cycle can run, that a dose of Si or B limits itself, and that just one layer of a compound film can react in a cycle, and mixes freely. It also assumes that H and a co-reactant's own species don't crowd the precursor's, though in DFT's layers they do. Many windows rest on that, so a note gives rev-vdW-DF2's value with shared crowding where it differs. Each cycle has its own list of steps, whose choice can change a carbon-bearing precursor's growth hundreds of times, and decide whether there is any. A full layer can jam, since a step's products need their whole size in it, which can give a false lack of growth. Growth can be very sensitive to those sizes: making one residue 7% smaller cut one cycle's a hundredfold, and giving fragments that differ only in H their own sizes, in place of one, moved some onsets by over 200 K, in several functionals alike. Growth counts as the film's where it's near its composition, the precursor doesn't go on depositing with its residues, and no one foreign solid stays favoured, with over one atom a nm² of its foreign elements on the face, through all the doses (in unlimited growth, the precursor's) of the last cycle, or of most of the last ones where they swing. One usually is after some dose, so a real film may be impure. Growth doesn't count as self-limited where a longer dose of the precursor, or of a co-reactant with Al or Zn, was found to raise the deposit steeply, to several layers. All four functionals put every checked deposition from a halide, a carbonyl or RuO4 too far uphill, by about half of its enthalpy's mean size, so a lack of growth, or etching, may be false even where they agree. This model missed our pass mark against published processes (70% of each outcome right, and temperatures within 50 K, better than guessing their median and 75% in order). So did an earlier version, whose cases guided its changes. It ran at its own doses, on flat faces, and is fitted to no case, but wasn't built blind to any. Growth counted, self-limited or not, at any temperature that the paper tried, unless one foreign solid stayed favoured. The figures are rev-vdW-DF2's. Its new cases are too few for a pass. Of 6 processes that grew the metal, it grew it in 3, but all of those are just old cases with one more dose. In 6 that grew an oxide or a nitride, it grew no metal, but nothing else either. For 7 precursors, its temperatures of decomposition were a mean 219 K from the published ones (42% of the absolute temperature; +162 K with its sign), or 120 K (23%; +40 K) if their carbon can become graphite, against 85 K for guessing their median. Many of the published ones are only upper bounds, and one is disputed. On the old cases, which are no test of the changes, it grew the metal in 19 of the 24 that did (RPBE in 4, and rev-vdW-DF2 in 2 if every adsorbate crowds every other), and wrongly in 3 of the 11 that didn't. It was off by 78 K (16%; +58 K) in 18 lowest reported temperatures of growth, against 47 K for guessing, and by 267 K (50%; +255 K) in 8 of decomposition, or 126 K (24%; +37 K) with graphite, against 86 K. Temperatures outside 50 to 650 °C count as those ends, and without graphite 9 of the 15 precursors didn't decompose below 650 °C. Most of the processes that grew the metal burn the ligands of Ru, Rh or Ir, and none confirms the model's growth from a chloride, or of a silicide or an aluminide. The model also missed our pass mark on published processes for Co, Cu, Ni, Pt, W and four nitrides, with no silicide or aluminide among them. They were listed beforehand, but the model was then changed after runs on closely related cycles, and a few weren't calculated. In rev-vdW-DF2 it grew the metal in 13 of 15 that did (7 if every adsorbate crowds every other, and 4 in RPBE), though two of those were only a Cu precursor's own decomposition. The count stayed at 13 until more of nitrogen's steps were added, which made it 14, but that came after these results had been seen, so the gain is no test. It grew the metal in just 2 of 12 more that had been set aside as poorer tests. It grew a conducting nitride in 2 of 10 that did, and only from 450 °C. Of 28 that gave an oxide, another nitride or nothing, it wrongly grew the conductor in 11 (4 with that crowding), and nothing in 14. With O₂ or O₃ as the only co-reactant, all 12 processes of Co, Cu, Ni and W really gave oxides, but it gave the metal in 7. It was off by a mean 122 K (23% of the absolute temperature; +89 K with its sign) in 11 lowest reported temperatures of growth, most of all on the nitrides, against 79 K for guessing their median. In 11 temperatures of decomposition, many only bounds and none on Cu or Ni, it was off by 264 K (51%; +264 K), or 135 K (26%; +84 K) with graphite, against 66 K. Those figures count as 650 °C the 2 that didn't grow below that, and the 7 that didn't decompose (1 with graphite)."], "members": [{"member": "Hf(CH3)2Cp2", "note": "None up to 923 K in RPBE. Perhaps lower in optB88-vdW. With shared crowding, 373 K. The precursor's carbon has no sink in the model's main runs, so any that stays shuts the face, and limits the growth by assumption. A lack of deposition by the precursor alone, or a window's upper end, is therefore no sign that it's stable. In the other limit, if its carbon can also become graphite with no barrier, which may be too easy, the precursor alone first goes on depositing at 575 °C in rev-vdW-DF2. Only bare C atoms and chains become graphite, so any other fragments can jam the face, and delay that by over 100 K."}, {"member": "Hf(CH3O)(MeCp)2(CH3)", "note": "None up to 923 K in RPBE. Perhaps lower in rev-vdW-DF2. With shared crowding, 373 K. The precursor's carbon has no sink in the model's main runs, so any that stays shuts the face, and limits the growth by assumption. A lack of deposition by the precursor alone, or a window's upper end, is therefore no sign that it's stable. In the other limit, if its carbon can also become graphite with no barrier, which may be too easy, the precursor alone first goes on depositing at 650 °C in rev-vdW-DF2. Only bare C atoms and chains become graphite, so any other fragments can jam the face, and delay that by over 100 K.", "optB88-vdW": 373.0}, {"member": "Hf(N(CH3)2)3Cp", "note": "None up to 923 K in RPBE. Perhaps lower in rev-vdW-DF2. The precursor's carbon has no sink in the model's main runs, so any that stays shuts the face, and limits the growth by assumption. A lack of deposition by the precursor alone, or a window's upper end, is therefore no sign that it's stable. In the other limit, if its carbon can also become graphite with no barrier, which may be too easy, the precursor alone first goes on depositing at 575 °C in rev-vdW-DF2. Only bare C atoms and chains become graphite, so any other fragments can jam the face, and delay that by over 100 K.", "r²SCAN+rVV10": 423.0}, {"member": "Hf(N(CH3)2)4", "note": "None up to 923 K in RPBE. Perhaps lower in rev-vdW-DF2, r²SCAN+rVV10 and optB88-vdW. With shared crowding, 473 K. Any metal from the precursor by itself grows at this compound face's rates, though it would soon cover the face, so such growth may be false. The precursor's carbon has no sink in the model's main runs, so any that stays shuts the face, and limits the growth by assumption. A lack of deposition by the precursor alone, or a window's upper end, is therefore no sign that it's stable. In the other limit, if its carbon can also become graphite with no barrier, which may be too easy, the precursor alone first goes on depositing at 250 °C in rev-vdW-DF2. Only bare C atoms and chains become graphite, so any other fragments can jam the face, and delay that by over 100 K."}, {"member": "HfCp2Cl2", "note": "Perhaps lower in r²SCAN+rVV10 and optB88-vdW. With shared crowding, 373 K. The precursor's carbon has no sink in the model's main runs, so any that stays shuts the face, and limits the growth by assumption. A lack of deposition by the precursor alone, or a window's upper end, is therefore no sign that it's stable. In the other limit, if its carbon can also become graphite with no barrier, which may be too easy, the precursor alone first goes on depositing at 575 °C in rev-vdW-DF2. Only bare C atoms and chains become graphite, so any other fragments can jam the face, and delay that by over 100 K.", "RPBE": 723.0}, {"member": "HfCpCl3", "note": "None up to 923 K in RPBE. Perhaps lower in rev-vdW-DF2, r²SCAN+rVV10 and optB88-vdW. The precursor's carbon has no sink in the model's main runs, so any that stays shuts the face, and limits the growth by assumption. A lack of deposition by the precursor alone, or a window's upper end, is therefore no sign that it's stable. In the other limit, if its carbon can also become graphite with no barrier, which may be too easy, the precursor alone first goes on depositing at 575 °C in rev-vdW-DF2. Only bare C atoms and chains become graphite, so any other fragments can jam the face, and delay that by over 100 K."}]}, {"quantity": "the lowest temperature at which the precursor by itself goes on depositing if its carbon can also become graphite with no barrier, in K", "methods_and_checks": ["Our own mean-field simulations of thermal ALD on one face of the film, every 25 °C from 50 to 650 °C, with rate constants from plane-wave DFT: rev-vdW-DF2's structures and vibrations, and each functional's single points. Doses are 10 Pa of the precursor for 2 s and 100 Pa of each co-reactant for 10 s. optB88-vdW is close kin to rev-vdW-DF2, and RPBE has no dispersion, which can give a molecule a false barrier to landing. The model has only the film's own surface and buries free carbon only where a quantity says so, so it can miss the decomposition that ends a real window. It assumes that by-products never return, so that an uphill cycle can run, that a dose of Si or B limits itself, and that just one layer of a compound film can react in a cycle, and mixes freely. It also assumes that H and a co-reactant's own species don't crowd the precursor's, though in DFT's layers they do. Many windows rest on that, so a note gives rev-vdW-DF2's value with shared crowding where it differs. Each cycle has its own list of steps, whose choice can change a carbon-bearing precursor's growth hundreds of times, and decide whether there is any. A full layer can jam, since a step's products need their whole size in it, which can give a false lack of growth. Growth can be very sensitive to those sizes: making one residue 7% smaller cut one cycle's a hundredfold, and giving fragments that differ only in H their own sizes, in place of one, moved some onsets by over 200 K, in several functionals alike. Growth counts as the film's where it's near its composition, the precursor doesn't go on depositing with its residues, and no one foreign solid stays favoured, with over one atom a nm² of its foreign elements on the face, through all the doses (in unlimited growth, the precursor's) of the last cycle, or of most of the last ones where they swing. One usually is after some dose, so a real film may be impure. Growth doesn't count as self-limited where a longer dose of the precursor, or of a co-reactant with Al or Zn, was found to raise the deposit steeply, to several layers. All four functionals put every checked deposition from a halide, a carbonyl or RuO4 too far uphill, by about half of its enthalpy's mean size, so a lack of growth, or etching, may be false even where they agree. This model missed our pass mark against published processes (70% of each outcome right, and temperatures within 50 K, better than guessing their median and 75% in order). So did an earlier version, whose cases guided its changes. It ran at its own doses, on flat faces, and is fitted to no case, but wasn't built blind to any. Growth counted, self-limited or not, at any temperature that the paper tried, unless one foreign solid stayed favoured. The figures are rev-vdW-DF2's. Its new cases are too few for a pass. Of 6 processes that grew the metal, it grew it in 3, but all of those are just old cases with one more dose. In 6 that grew an oxide or a nitride, it grew no metal, but nothing else either. For 7 precursors, its temperatures of decomposition were a mean 219 K from the published ones (42% of the absolute temperature; +162 K with its sign), or 120 K (23%; +40 K) if their carbon can become graphite, against 85 K for guessing their median. Many of the published ones are only upper bounds, and one is disputed. On the old cases, which are no test of the changes, it grew the metal in 19 of the 24 that did (RPBE in 4, and rev-vdW-DF2 in 2 if every adsorbate crowds every other), and wrongly in 3 of the 11 that didn't. It was off by 78 K (16%; +58 K) in 18 lowest reported temperatures of growth, against 47 K for guessing, and by 267 K (50%; +255 K) in 8 of decomposition, or 126 K (24%; +37 K) with graphite, against 86 K. Temperatures outside 50 to 650 °C count as those ends, and without graphite 9 of the 15 precursors didn't decompose below 650 °C. Most of the processes that grew the metal burn the ligands of Ru, Rh or Ir, and none confirms the model's growth from a chloride, or of a silicide or an aluminide. The model also missed our pass mark on published processes for Co, Cu, Ni, Pt, W and four nitrides, with no silicide or aluminide among them. They were listed beforehand, but the model was then changed after runs on closely related cycles, and a few weren't calculated. In rev-vdW-DF2 it grew the metal in 13 of 15 that did (7 if every adsorbate crowds every other, and 4 in RPBE), though two of those were only a Cu precursor's own decomposition. The count stayed at 13 until more of nitrogen's steps were added, which made it 14, but that came after these results had been seen, so the gain is no test. It grew the metal in just 2 of 12 more that had been set aside as poorer tests. It grew a conducting nitride in 2 of 10 that did, and only from 450 °C. Of 28 that gave an oxide, another nitride or nothing, it wrongly grew the conductor in 11 (4 with that crowding), and nothing in 14. With O₂ or O₃ as the only co-reactant, all 12 processes of Co, Cu, Ni and W really gave oxides, but it gave the metal in 7. It was off by a mean 122 K (23% of the absolute temperature; +89 K with its sign) in 11 lowest reported temperatures of growth, most of all on the nitrides, against 79 K for guessing their median. In 11 temperatures of decomposition, many only bounds and none on Cu or Ni, it was off by 264 K (51%; +264 K), or 135 K (26%; +84 K) with graphite, against 66 K. Those figures count as 650 °C the 2 that didn't grow below that, and the 7 that didn't decompose (1 with graphite)."], "members": [{"member": "Hf(CH3)2Cp2", "note": "No temperature can be given in r²SCAN+rVV10 and RPBE. With shared crowding, 873 K. The precursor's carbon has no sink in the model's main runs, so any that stays shuts the face, and limits the growth by assumption. A lack of deposition by the precursor alone, or a window's upper end, is therefore no sign that it's stable. In the other limit, if its carbon can also become graphite with no barrier, which may be too easy, the precursor alone first goes on depositing at 575 °C in rev-vdW-DF2. Only bare C atoms and chains become graphite, so any other fragments can jam the face, and delay that by over 100 K.", "rev-vdW-DF2": 848.0, "optB88-vdW": 823.0}, {"member": "Hf(CH3O)(MeCp)2(CH3)", "note": "No temperature can be given in r²SCAN+rVV10 and RPBE. The precursor's carbon has no sink in the model's main runs, so any that stays shuts the face, and limits the growth by assumption. A lack of deposition by the precursor alone, or a window's upper end, is therefore no sign that it's stable. In the other limit, if its carbon can also become graphite with no barrier, which may be too easy, the precursor alone first goes on depositing at 650 °C in rev-vdW-DF2. Only bare C atoms and chains become graphite, so any other fragments can jam the face, and delay that by over 100 K.", "rev-vdW-DF2": 923.0, "optB88-vdW": 898.0}, {"member": "Hf(N(CH3)2)3Cp", "note": "No temperature can be given in RPBE. The precursor's carbon has no sink in the model's main runs, so any that stays shuts the face, and limits the growth by assumption. A lack of deposition by the precursor alone, or a window's upper end, is therefore no sign that it's stable. In the other limit, if its carbon can also become graphite with no barrier, which may be too easy, the precursor alone first goes on depositing at 575 °C in rev-vdW-DF2. Only bare C atoms and chains become graphite, so any other fragments can jam the face, and delay that by over 100 K.", "rev-vdW-DF2": 848.0, "r²SCAN+rVV10": 923.0, "optB88-vdW": 798.0}, {"member": "Hf(N(CH3)2)4", "note": "No temperature can be given in RPBE. With shared crowding, 548 K. Any metal from the precursor by itself grows at this compound face's rates, though it would soon cover the face, so such growth may be false. The precursor's carbon has no sink in the model's main runs, so any that stays shuts the face, and limits the growth by assumption. A lack of deposition by the precursor alone, or a window's upper end, is therefore no sign that it's stable. In the other limit, if its carbon can also become graphite with no barrier, which may be too easy, the precursor alone first goes on depositing at 250 °C in rev-vdW-DF2. Only bare C atoms and chains become graphite, so any other fragments can jam the face, and delay that by over 100 K.", "rev-vdW-DF2": 523.0, "r²SCAN+rVV10": 623.0, "optB88-vdW": 548.0}, {"member": "HfCp2Cl2", "note": "No temperature can be given in r²SCAN+rVV10. With shared crowding, 798 K. The precursor's carbon has no sink in the model's main runs, so any that stays shuts the face, and limits the growth by assumption. A lack of deposition by the precursor alone, or a window's upper end, is therefore no sign that it's stable. In the other limit, if its carbon can also become graphite with no barrier, which may be too easy, the precursor alone first goes on depositing at 575 °C in rev-vdW-DF2. Only bare C atoms and chains become graphite, so any other fragments can jam the face, and delay that by over 100 K.", "rev-vdW-DF2": 848.0, "optB88-vdW": 748.0, "RPBE": 823.0}, {"member": "HfCpCl3", "note": "No temperature can be given in r²SCAN+rVV10 and RPBE. The precursor's carbon has no sink in the model's main runs, so any that stays shuts the face, and limits the growth by assumption. A lack of deposition by the precursor alone, or a window's upper end, is therefore no sign that it's stable. In the other limit, if its carbon can also become graphite with no barrier, which may be too easy, the precursor alone first goes on depositing at 575 °C in rev-vdW-DF2. Only bare C atoms and chains become graphite, so any other fragments can jam the face, and delay that by over 100 K.", "rev-vdW-DF2": 848.0, "optB88-vdW": 798.0}], "agreement": {"margin": 25.0, "all methods but RPBE": {"on_each_member's_sign": {"agree": 6, "disagree": 0}, "on_each_pair's_order": {"agree": 9, "disagree": 0, "too_close_to_tell": 6}}, "all methods": {"on_each_member's_sign": {"agree": 6, "disagree": 0}, "on_each_pair's_order": {"agree": 9, "disagree": 0, "too_close_to_tell": 6}}, "optB88-vdW against rev-vdW-DF2": {"on_each_member's_sign": {"agree": 6, "disagree": 0}, "on_each_pair's_order": {"agree": 9, "disagree": 0, "too_close_to_tell": 6}, "mean_difference": -37.5, "mean_absolute_difference_as_percent_of_the_mean_size": 5.7, "mean_absolute_difference_in_changes_between_members_as_percent_of_their_mean_size": 36.2}, "r²SCAN+rVV10 against rev-vdW-DF2": {"on_each_member's_sign": {"agree": 2, "disagree": 0}, "on_each_pair's_order": {"agree": 1, "disagree": 0}, "mean_difference": 87.5, "mean_absolute_difference_as_percent_of_the_mean_size": 12.8, "mean_absolute_difference_in_changes_between_members_as_percent_of_their_mean_size": 7.7}}}, {"quantity": "the width of the film's window of self-limited growth up to 400 °C, in K (25 for each temperature in it)", "methods_and_checks": ["Our own mean-field simulations of thermal ALD on one face of the film, every 25 °C from 50 to 650 °C, with rate constants from plane-wave DFT: rev-vdW-DF2's structures and vibrations, and each functional's single points. Doses are 10 Pa of the precursor for 2 s and 100 Pa of each co-reactant for 10 s. optB88-vdW is close kin to rev-vdW-DF2, and RPBE has no dispersion, which can give a molecule a false barrier to landing. The model has only the film's own surface and buries free carbon only where a quantity says so, so it can miss the decomposition that ends a real window. It assumes that by-products never return, so that an uphill cycle can run, that a dose of Si or B limits itself, and that just one layer of a compound film can react in a cycle, and mixes freely. It also assumes that H and a co-reactant's own species don't crowd the precursor's, though in DFT's layers they do. Many windows rest on that, so a note gives rev-vdW-DF2's value with shared crowding where it differs. Each cycle has its own list of steps, whose choice can change a carbon-bearing precursor's growth hundreds of times, and decide whether there is any. A full layer can jam, since a step's products need their whole size in it, which can give a false lack of growth. Growth can be very sensitive to those sizes: making one residue 7% smaller cut one cycle's a hundredfold, and giving fragments that differ only in H their own sizes, in place of one, moved some onsets by over 200 K, in several functionals alike. Growth counts as the film's where it's near its composition, the precursor doesn't go on depositing with its residues, and no one foreign solid stays favoured, with over one atom a nm² of its foreign elements on the face, through all the doses (in unlimited growth, the precursor's) of the last cycle, or of most of the last ones where they swing. One usually is after some dose, so a real film may be impure. Growth doesn't count as self-limited where a longer dose of the precursor, or of a co-reactant with Al or Zn, was found to raise the deposit steeply, to several layers. All four functionals put every checked deposition from a halide, a carbonyl or RuO4 too far uphill, by about half of its enthalpy's mean size, so a lack of growth, or etching, may be false even where they agree. This model missed our pass mark against published processes (70% of each outcome right, and temperatures within 50 K, better than guessing their median and 75% in order). So did an earlier version, whose cases guided its changes. It ran at its own doses, on flat faces, and is fitted to no case, but wasn't built blind to any. Growth counted, self-limited or not, at any temperature that the paper tried, unless one foreign solid stayed favoured. The figures are rev-vdW-DF2's. Its new cases are too few for a pass. Of 6 processes that grew the metal, it grew it in 3, but all of those are just old cases with one more dose. In 6 that grew an oxide or a nitride, it grew no metal, but nothing else either. For 7 precursors, its temperatures of decomposition were a mean 219 K from the published ones (42% of the absolute temperature; +162 K with its sign), or 120 K (23%; +40 K) if their carbon can become graphite, against 85 K for guessing their median. Many of the published ones are only upper bounds, and one is disputed. On the old cases, which are no test of the changes, it grew the metal in 19 of the 24 that did (RPBE in 4, and rev-vdW-DF2 in 2 if every adsorbate crowds every other), and wrongly in 3 of the 11 that didn't. It was off by 78 K (16%; +58 K) in 18 lowest reported temperatures of growth, against 47 K for guessing, and by 267 K (50%; +255 K) in 8 of decomposition, or 126 K (24%; +37 K) with graphite, against 86 K. Temperatures outside 50 to 650 °C count as those ends, and without graphite 9 of the 15 precursors didn't decompose below 650 °C. Most of the processes that grew the metal burn the ligands of Ru, Rh or Ir, and none confirms the model's growth from a chloride, or of a silicide or an aluminide. The model also missed our pass mark on published processes for Co, Cu, Ni, Pt, W and four nitrides, with no silicide or aluminide among them. They were listed beforehand, but the model was then changed after runs on closely related cycles, and a few weren't calculated. In rev-vdW-DF2 it grew the metal in 13 of 15 that did (7 if every adsorbate crowds every other, and 4 in RPBE), though two of those were only a Cu precursor's own decomposition. The count stayed at 13 until more of nitrogen's steps were added, which made it 14, but that came after these results had been seen, so the gain is no test. It grew the metal in just 2 of 12 more that had been set aside as poorer tests. It grew a conducting nitride in 2 of 10 that did, and only from 450 °C. Of 28 that gave an oxide, another nitride or nothing, it wrongly grew the conductor in 11 (4 with that crowding), and nothing in 14. With O₂ or O₃ as the only co-reactant, all 12 processes of Co, Cu, Ni and W really gave oxides, but it gave the metal in 7. It was off by a mean 122 K (23% of the absolute temperature; +89 K with its sign) in 11 lowest reported temperatures of growth, most of all on the nitrides, against 79 K for guessing their median. In 11 temperatures of decomposition, many only bounds and none on Cu or Ni, it was off by 264 K (51%; +264 K), or 135 K (26%; +84 K) with graphite, against 66 K. Those figures count as 650 °C the 2 that didn't grow below that, and the 7 that didn't decompose (1 with graphite)."], "members": [{"member": "Hf(CH3)2Cp2", "note": "The precursor's carbon has no sink in the model's main runs, so any that stays shuts the face, and limits the growth by assumption. A lack of deposition by the precursor alone, or a window's upper end, is therefore no sign that it's stable. In the other limit, if its carbon can also become graphite with no barrier, which may be too easy, the precursor alone first goes on depositing at 575 °C in rev-vdW-DF2. Only bare C atoms and chains become graphite, so any other fragments can jam the face, and delay that by over 100 K.", "rev-vdW-DF2": 0.0, "r²SCAN+rVV10": 0.0, "optB88-vdW": 0.0, "RPBE": 0.0}, {"member": "Hf(CH3O)(MeCp)2(CH3)", "note": "The precursor's carbon has no sink in the model's main runs, so any that stays shuts the face, and limits the growth by assumption. A lack of deposition by the precursor alone, or a window's upper end, is therefore no sign that it's stable. In the other limit, if its carbon can also become graphite with no barrier, which may be too easy, the precursor alone first goes on depositing at 650 °C in rev-vdW-DF2. Only bare C atoms and chains become graphite, so any other fragments can jam the face, and delay that by over 100 K.", "rev-vdW-DF2": 0.0, "r²SCAN+rVV10": 0.0, "optB88-vdW": 0.0, "RPBE": 0.0}, {"member": "Hf(N(CH3)2)3Cp", "note": "The precursor's carbon has no sink in the model's main runs, so any that stays shuts the face, and limits the growth by assumption. A lack of deposition by the precursor alone, or a window's upper end, is therefore no sign that it's stable. In the other limit, if its carbon can also become graphite with no barrier, which may be too easy, the precursor alone first goes on depositing at 575 °C in rev-vdW-DF2. Only bare C atoms and chains become graphite, so any other fragments can jam the face, and delay that by over 100 K.", "rev-vdW-DF2": 0.0, "r²SCAN+rVV10": 0.0, "optB88-vdW": 0.0, "RPBE": 0.0}, {"member": "Hf(N(CH3)2)4", "note": "Any metal from the precursor by itself grows at this compound face's rates, though it would soon cover the face, so such growth may be false. The precursor's carbon has no sink in the model's main runs, so any that stays shuts the face, and limits the growth by assumption. A lack of deposition by the precursor alone, or a window's upper end, is therefore no sign that it's stable. In the other limit, if its carbon can also become graphite with no barrier, which may be too easy, the precursor alone first goes on depositing at 250 °C in rev-vdW-DF2. Only bare C atoms and chains become graphite, so any other fragments can jam the face, and delay that by over 100 K. ", "rev-vdW-DF2": 0.0, "r²SCAN+rVV10": 0.0, "optB88-vdW": 0.0, "RPBE": 0.0}, {"member": "HfBr4", "rev-vdW-DF2": 0.0, "r²SCAN+rVV10": 0.0, "optB88-vdW": 0.0, "RPBE": 0.0}, {"member": "HfCl4", "rev-vdW-DF2": 0.0, "r²SCAN+rVV10": 0.0, "optB88-vdW": 0.0, "RPBE": 0.0}, {"member": "HfCp2Cl2", "note": "The precursor's carbon has no sink in the model's main runs, so any that stays shuts the face, and limits the growth by assumption. A lack of deposition by the precursor alone, or a window's upper end, is therefore no sign that it's stable. In the other limit, if its carbon can also become graphite with no barrier, which may be too easy, the precursor alone first goes on depositing at 575 °C in rev-vdW-DF2. Only bare C atoms and chains become graphite, so any other fragments can jam the face, and delay that by over 100 K.", "rev-vdW-DF2": 0.0, "r²SCAN+rVV10": 0.0, "optB88-vdW": 0.0, "RPBE": 0.0}, {"member": "HfCpCl3", "note": "The precursor's carbon has no sink in the model's main runs, so any that stays shuts the face, and limits the growth by assumption. A lack of deposition by the precursor alone, or a window's upper end, is therefore no sign that it's stable. In the other limit, if its carbon can also become graphite with no barrier, which may be too easy, the precursor alone first goes on depositing at 575 °C in rev-vdW-DF2. Only bare C atoms and chains become graphite, so any other fragments can jam the face, and delay that by over 100 K.", "rev-vdW-DF2": 0.0, "r²SCAN+rVV10": 0.0, "optB88-vdW": 0.0, "RPBE": 0.0}, {"member": "HfF4", "note": "HfF3 leaves as fast as its vapour pressure in the model allows at 575 °C in r²SCAN+rVV10. That rate is an upper bound, and the pressure can be several powers of ten off, so any etching, onset or end of growth there is unsure. In rev-vdW-DF2 HfF4's dose is over 10,000 times its vapour pressure at 50 to 225 °C, so it would probably just condense there. The model doesn't let it, so any growth there may be false.", "rev-vdW-DF2": 0.0, "r²SCAN+rVV10": 0.0, "optB88-vdW": 0.0, "RPBE": 0.0}, {"member": "HfI4", "rev-vdW-DF2": 0.0, "r²SCAN+rVV10": 0.0, "optB88-vdW": 0.0, "RPBE": 0.0}], "agreement": {"margin": 25.0, "all methods but RPBE": {"on_each_member's_sign": {"agree": 0, "disagree": 0, "too_close_to_tell": 10}, "on_each_pair's_order": {"agree": 0, "disagree": 0, "too_close_to_tell": 45}}, "all methods": {"on_each_member's_sign": {"agree": 0, "disagree": 0, "too_close_to_tell": 10}, "on_each_pair's_order": {"agree": 0, "disagree": 0, "too_close_to_tell": 45}}, "r²SCAN+rVV10 against rev-vdW-DF2": {"on_each_member's_sign": {"agree": 0, "disagree": 0, "too_close_to_tell": 10}, "on_each_pair's_order": {"agree": 0, "disagree": 0, "too_close_to_tell": 45}, "mean_difference": 0.0, "mean_absolute_difference_as_percent_of_the_mean_size": null, "mean_absolute_difference_in_changes_between_members_as_percent_of_their_mean_size": null}, "optB88-vdW against rev-vdW-DF2": {"on_each_member's_sign": {"agree": 0, "disagree": 0, "too_close_to_tell": 10}, "on_each_pair's_order": {"agree": 0, "disagree": 0, "too_close_to_tell": 45}, "mean_difference": 0.0, "mean_absolute_difference_as_percent_of_the_mean_size": null, "mean_absolute_difference_in_changes_between_members_as_percent_of_their_mean_size": null}, "RPBE against rev-vdW-DF2": {"on_each_member's_sign": {"agree": 0, "disagree": 0, "too_close_to_tell": 10}, "on_each_pair's_order": {"agree": 0, "disagree": 0, "too_close_to_tell": 45}, "mean_difference": 0.0, "mean_absolute_difference_as_percent_of_the_mean_size": null, "mean_absolute_difference_in_changes_between_members_as_percent_of_their_mean_size": null}}}]}